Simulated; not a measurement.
{"formula": "Ba3Ru(CN)3", "space_group": "P6_3/m", "property": "orbital make-up of the electronic states", "method": {"name": "r²SCAN, with Löwdin's projections of the states", "program": "our DFT code", "known_error": "In our tests on 61 crystals, our DFT code and VASP agreed within 0.05 eV on a centre and 1 point on a share nine times in ten, but another choice of orbitals often changes a share by 10 to 60% of itself, and typically moves a centre by 0.1 eV, or by 0.3 for an early metal's d and 0.7 for a metal's p."}, "notes": ["Our DFT code projects the states on free atoms' orbitals, made orthogonal by Löwdin's method, and our own script averages over energy, so counts and shares are approximate.", "A shell's centre is the mean energy of the middle 80% of its filled states, over all its element's atoms, and its marks are the means around their 10% and 90% points. Its count includes its share of the bonds, so a formally empty shell has one too.", "What a shell has below the lowest energy that is counted, as in the 2s bands of N, O and F, is left out, so its count can be short.", "Energies are from the Fermi level, and states are counted down to −12 eV, or −17 for Ba 5p. A shell may have gaps between its marks, so its centre is a mean and needn't be a level. Weight in a distant band can pull a mark far out, and the centre too.", "Densities of states are of both spins, and are converged to about 5%, except beside narrow peaks and in dips. Those at the Fermi level are averaged over about 0.1 eV, so beside a steep edge they take in its tail.", "The rest of the states lies in shells that aren't named, such as most elements' outer s, or in no orbital, as between the atoms. Most metals' empty p shells aren't projected on, so their neighbours' counts and shares take in part of that weight.", "The empty d shell of Ba is projected on for the shares, and not for the counts.", "The d shell of Ba is wide enough to take in part of the neighbours' states, so its weight at the Fermi level can be too high.", "These states are calculated without spin–orbit coupling, which would split Ba 5p."], "structure": {"cell": {"a": 9.286, "c": 5.777}, "sites": [["Ba", "6h", 0.3827, 0.0745, 0.25], ["Ru", "2c", "1/3", "2/3", 0.25], ["C", "6h", 0.1455, 0.697, 0.25], ["N", "6h", 0.0234, 0.716, 0.25]], "relaxed_in": "r²SCAN", "starting_structure": "a guess, made by putting other elements into another crystal's structure, and relaxing or resizing it with learned potentials"}, "values": {"filled_shells": {"Ba 5p": {"electrons_per_atom": 5.9, "centre_eV": -13.7, "lower_mark_eV": -13.9, "upper_mark_eV": -12.8}, "Ru 4d": {"electrons_per_atom": 7.4, "centre_eV": -2.38, "lower_mark_eV": -7.1, "upper_mark_eV": -0.9}, "C 2p": {"electrons_per_atom": 2.7, "centre_eV": -5.4, "lower_mark_eV": -7.7, "upper_mark_eV": -2.2}, "N 2p": {"electrons_per_atom": 3.9, "centre_eV": -5.01, "lower_mark_eV": -7.0, "upper_mark_eV": -1.3}}, "states_at_the_fermi_level_per_eV_per_atom": 0.21, "mean_states_per_eV_per_atom_in_ranges_from_the_fermi_level": {"−1.5 to 0 eV": 0.45, "−0.3 to 0 eV": 0.23, "0 to 0.3 eV": 0.26, "0 to 1.5 eV": 0.081}, "shares_at_the_fermi_level_percent": {"Ba 5d": 44, "N 2p": 21, "C 2p": 21, "Ru 4d": 1, "the rest": 13}, "states_at_the_fermi_level_per_eV_per_atom_of_its_element": {"Ba 5d": 0.3, "Ru 4d": 0.022, "C 2p": 0.14, "N 2p": 0.15}}, "ground_state": {"method": "r²SCAN", "program": "our DFT code", "energy_above_hull_meV_per_atom": 0, "magnetic_order": "none"}, "notes_on_the_results": {"notes": ["Within 1.5 eV of the Fermi level the density of states, per eV and atom and averaged over about 0.1 eV, is highest (0.80) at −1.25 eV. It stays above half of that from −1.98 to −0.68 eV, which reaches beyond those 1.5 eV. Unaveraged, it is under 0.002, as in a gap or a very light band, from about +0.42 to +1.02 eV."]}, "run_times": {"this_property": ["Our DFT code, r²SCAN single point with density of states, 2 runs (20 atoms, 150 k-points, 768-point k-mesh for the density of states): 31 to 36 s each on 16 vCPUs (AMD EPYC).", "Of these, the runs added for the analysis of the shells (methods run: r²SCAN) used 8.3 vCPU-minutes.", "Of these, the runs added for the analysis of the Fermi level (methods run: r²SCAN) used 9.6 vCPU-minutes.", "A calculation may also rest on runs that weren't added for it."]}}